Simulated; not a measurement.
{"formula": "Cd2AuGaTe4", "space_group": "I-42m", "property": "band gap", "method": {"name": "HSE06, without phonons or spin–orbit coupling, but for the values that name the coupling", "program": "dft", "known_error": "In our tests on 27 semiconductors to which it gave under 1 eV, HSE06 missed the measured gap by 0.2 eV on average."}, "notes": ["The change that spin–orbit coupling makes to the gap is from HSE06 made self-consistent with it.", "In our tests on 16 gaps under 4 eV, HSE06 with the coupling was 0.2 eV narrower than measured on average, and it can be 1 eV narrower in an ionic crystal.", "The remaining notes are on the crystal's structure and ground state.", "The ground state's two gaps alone don't show whether spin–orbit coupling has inverted the bands."], "structure": {"cell": {"a": 6.36, "c": 12.644}, "sites": [["Au", "2a", 0, 0, 0], ["Cd", "4d", 0, 0.5, 0.25], ["Ga", "2b", 0, 0, 0.5], ["Te", "8i", 0.2571, 0.2571, 0.1168]], "relaxed_in": "r²SCAN+rVV10", "starting_structure": "a guess, made by putting other elements into a known structure and scaling its cell"}, "values": {"band_gap_eV": 0.88, "gap_type": "direct", "valence_top_at": "Γ", "conduction_bottom_at": "Γ", "least_direct_gap_eV": 0.88, "band_gap_with_spin_orbit_eV": 0.65, "least_direct_gap_with_spin_orbit_eV": 0.65}, "ground_state": {"method": "r²SCAN+rVV10", "program": "dft", "energy_above_hull_meV_per_atom": 42, "band_gap_eV": 0.43, "band_gap_with_spin_orbit_eV": 0.25, "magnetic_order": "none"}, "run_times": {"this_property": ["HSE06 single point, 2 runs (8 atoms): 7 s (32 k-points) and 36 s (75 k-points) on 16 vCPUs.", "HSE06+SOC single point (8 atoms, 75 k-points): 2.7 min on 16 vCPUs (Intel Xeon).", "HSE06+SOC single point with band energies (8 atoms, 75 k-points, bands at 3 k-points): 7.2 min on 32 vCPUs (Intel Xeon).", "Together these used 4.8 vCPU-hours."]}}